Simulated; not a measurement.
{"formula": "Hf3Pt2Si3", "space_group": "Cmcm", "property": "orbital make-up of the electronic states", "method": {"name": "r²SCAN, with Löwdin's projections of the states", "program": "our DFT code", "known_error": "In our tests on 61 crystals, our DFT code and VASP agreed within 0.05 eV on a centre and 1 point on a share nine times in ten, but another choice of orbitals often changes a share by 10 to 60% of itself, and typically moves a centre by 0.1 eV, or by 0.3 for an early metal's d and 0.7 for a metal's p."}, "notes": ["Our DFT code projects the states on free atoms' orbitals, made orthogonal by Löwdin's method, and our own script averages over energy, so counts and shares are approximate.", "A shell's centre is the mean energy of the middle 80% of its filled states, over all its element's atoms, and its marks are the means around their 10% and 90% points. Its count includes its share of the bonds, so a formally empty shell has one too.", "Energies are from the Fermi level, and states are counted down to −12 eV, or −17 for Hf 5d and Si 3p. A shell may have gaps between its marks, so its centre is a mean and needn't be a level. Weight in a distant band can pull a mark far out, and the centre too.", "Densities of states are of both spins, and are converged to about 5%, except beside narrow peaks and in dips. Those at the Fermi level are averaged over about 0.1 eV, so beside a steep edge they take in its tail.", "The rest of the states lies in shells that aren't named, such as most elements' outer s, or in no orbital, as between the atoms. Most metals' empty p shells aren't projected on, so their neighbours' counts and shares take in part of that weight.", "These states are calculated without spin–orbit coupling, which would split Hf 5d and Pt 5d."], "values": {"filled_shells": {"Hf 5d": {"electrons_per_atom": 3.2, "centre_eV": -2.7, "lower_mark_eV": -7.4, "upper_mark_eV": -0.5}, "Pt 5d": {"electrons_per_atom": 8.9, "centre_eV": -4.74, "lower_mark_eV": -6.8, "upper_mark_eV": -2.2}, "Si 3p": {"electrons_per_atom": 3.0, "centre_eV": -4.32, "lower_mark_eV": -7.7, "upper_mark_eV": -1.3}}, "states_at_the_fermi_level_per_eV_per_atom": 0.34, "mean_states_per_eV_per_atom_in_ranges_from_the_fermi_level": {"−1.5 to 0 eV": 0.48, "−0.3 to 0 eV": 0.37, "0 to 0.3 eV": 0.34, "0 to 1.5 eV": 0.34}, "shares_at_the_fermi_level_percent": {"Hf 5d": 63, "Si 3p": 15, "Pt 5d": 14, "the rest": 8}, "states_at_the_fermi_level_per_eV_per_atom_of_its_element": {"Hf 5d": 0.58, "Pt 5d": 0.19, "Si 3p": 0.13}}, "structure": {"cell": {"a": 3.929, "b": 10.268, "c": 13.025}, "sites": [["Hf", "4c", 0, 0.1373, 0.25], ["Hf", "8f", 0, 0.4351, 0.1218], ["Pt", "8f", 0, 0.2772, 0.5907], ["Si", "4c", 0, 0.8528, 0.25], ["Si", "8f", 0, 0.1012, 0.0408]], "relaxed_in": "r²SCAN", "starting_structure": "a guess, made by putting other elements into another crystal's structure, and relaxing or resizing it with learned potentials"}, "ground_state": {"method": "r²SCAN", "program": "our DFT code", "energy_above_hull_meV_per_atom": 34, "magnetic_order": "none"}, "notes_on_the_results": {"notes": ["Within 1.5 eV of the Fermi level the density of states, per eV and atom and averaged over about 0.1 eV, is highest (0.71) at −0.75 eV. Within 1.5 eV of the Fermi level it is lowest (0.27) at the upper end of that range."]}, "run_times": {"this_property": ["Our DFT code, r²SCAN single point with density of states (16 atoms, 300 k-points, 1,620-point k-mesh for the density of states): 1.9 min on 16 vCPUs (Intel Xeon)."]}}